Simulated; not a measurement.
{"material": "I4/mmm WSi₂(001) on R-3m BaTiF₆(10-10)", "family": "metals on semiconductors and insulators", "design": {"substrate": "BaTiF6", "film": "WSi2", "fit": 1}, "method": "One abrupt interface between two stoichiometric slabs in vacuum, at 0 K, with the film strained to the substrate. Indices are on the axes of each space group's standard setting. Each crystal was relaxed beforehand in r²SCAN+rVV10 in VASP. The learned potential PET-MAD ranked its faces and endings, and with D3 chose the arrangement, and but for magnetic metals and some other magnets set the film's thinning and inner displacements and each slab's far face, which DFT holds as they are. r²SCAN+rVV10 in our DFT code (PAW, 480 eV, dipole correction) relaxed up to 6 Å on each side of the interface, and the same atoms of each slab alone, for up to three pairs of endings. The values are those of the pair with the highest work of separation less the cost of its two cuts, which is the potential's less what the bare slabs gain in DFT. Band edges are those of the unstrained bulk crystals in HSE06, plus any spin–orbit shift from r²SCAN in VASP, lined up by the atoms' potentials in each slab's middle, and followed to the interface along any field there.", "check_against_measurements": {"summary": "The barriers were compared with published measurements on 249 pairs, whatever face was measured and with a pair's two barriers related by its measured gap, and were 0.45 eV off for electrons and 0.53 for holes (root mean square), with the largest misses on wide gaps. Their differences between two substrates under one metal beat predicting none, though for electrons only narrowly without the gaps of over 5 eV, but those between two metals on one substrate didn't: they were 0.44 eV off against 0.38, though 70% of those measured at 0.2 eV or more had the right sign. The works were compared with those of 62 pairs, mostly from liquid drops on ceramics or glass and then raised by 28% (the median by which the solid metals' calculated surface energies exceed their liquids' measured surface tensions), and were 0.76 J/m² too high on average, most of all on nitrides, SiC and diamond, and their differences were worse than predicting none (1.04 against 0.54 J/m²). The dipole is unchecked. Where two metals' barriers were calculated to differ by 0.65 eV or more, the measured difference was typically a third of that, so a ranking of metals is the calculation's, and may not hold in real contacts. The 25 electron barriers that were calculated at 0.6 eV or less, with 1.5 eV or more for holes, were 0.5 eV too low on average. About a fifth of the library was added after this comparison: most of its magnets, ordered alloys and semimetals, every crystal of over 24 atoms, and those with Pr, Nd or a noble gas. Eleven electron barriers with those metals, seven of them Cr's, were then 0.77 eV off, or 0.43 without Cr on BN, which was 2.2 eV too low. Three more were stopped unfinished.", "properties": {"electron barrier": {"bar": "missed, with an error in a change of substrate of 0.63 eV, against a bar of 0.40 and 1.31 for predicting no change", "least_change_taken_as_resolved": "0.65 eV"}, "hole barrier": {"bar": "missed, with an error in a change of substrate of 0.80 eV, against a bar of 0.40 and 1.71 for predicting no change", "least_change_taken_as_resolved": "0.8 eV"}}, "failed": {"a barrier's change between two metals on one substrate": "an error of 0.44 eV, against a bar of 0.40 and 0.38 for predicting no change", "work of separation": "an error in a change of 1.04 J/m², against a bar of 0.45 and 0.54 for predicting no change"}}, "known_limit": "Against measurements of liquid metals on crystals with a gap, this method's works of separation did worse than predicting no change. They are those of ideal, clean faces, and can be many times the measured ones, above all on diamond, SiC and nitrides.", "warnings": ["Nothing tests how far the two crystals would react in time, or whether this interface could be grown. Other faces, endings or oxygen contents can give very different values."], "caution": "Some of these results are doubtful; see the notes after them.", "substrate": {"formula": "BaTiF6", "space_group": "R-3m", "lattice_lengths_A": [7.346, 7.346, 7.177], "face": "(10-10)", "cells_in_the_ending": 1, "outer_planes_before_relaxing": "F, F₂ at 0.7 Å, BaTi at 1.5 Å, F₃ at 2.2 Å (the cut goes through a plane of F₃, and leaves it partly filled, with F)", "on_the_relaxed_bare_face": "each element's outermost atom lies at a depth of 0.0 Å for F, 1.3 Å for Ti and 1.6 Å for Ba", "hse06_gap_eV": 6.64, "r2scan_rvv10_gap_without_spin_orbit_coupling_eV": 4.98, "spin_orbit_coupling_included": true, "bare_ionisation_energy_eV": 10.59, "bare_electron_affinity_eV": 3.95}, "film": {"formula": "WSi2", "space_group": "I4/mmm", "lattice_lengths_A": [3.204, 3.204, 7.795], "face": "(001)", "cells_in_the_ending": 1, "outer_planes_before_relaxing": "Si, W at 1.3 Å, Si at 2.6 Å", "on_the_relaxed_bare_face": "each element's outermost atom lies at a depth of 0.0 Å for Si and 1.2 Å for W", "note": "The lattice lengths are the unstrained crystal's, and the bare levels the strained film's.", "bare_work_function_eV": 4.59}, "fit": "5 cells of WSi₂(001) on 1 of BaTiF₆(10-10), with [2-10] along [0001], in 52.7 Å² and 117 atoms; the film is strained by +2.5% and +0.2% in the plane and −0.3% along its normal", "values": {"electron_barrier_eV": 0.56, "hole_barrier_eV": 6.08, "work_of_separation_J_per_m2": 0.38, "shortest_distance_across_A": 1.75, "interface_dipole_eV": 0.08}, "standard_errors": {"electron_barrier_eV": 0.2, "hole_barrier_eV": 0.2, "interface_dipole_eV": 0.2}, "definitions": {"electron_barrier_eV": "The substrate's conduction edge less the Fermi level.", "hole_barrier_eV": "The Fermi level less the substrate's valence edge.", "work_of_separation_J_per_m2": "The energy to part the interface into two relaxed slabs, with the film still strained.", "shortest_distance_across_A": "The shortest distance between an atom of the substrate and one of the film.", "interface_dipole_eV": "How far joining raises the film's levels against the substrate's, from where a common vacuum level puts them.", "standard_errors": "Rough allowances for tied endings, a field in a slab, charge in r²SCAN's bands or a semimetal's gap on the k-mesh. They aren't statistical, and leave out the method's own error."}, "search": ["the learned potential PET-MAD, with D3's dispersion, relaxed 32 placings, and has a work of separation of 0.60 J/m² for this one", "BaTiF₆ ends, before relaxing and in one cell of its face, in F, F₂ at 0.7 Å, BaTi at 1.5 Å, F₃ at 2.2 Å (the cut goes through a plane of F₃, and leaves it partly filled, with F)", "WSi₂ ends, before relaxing and in one cell of its face, in Si, W at 1.3 Å, Si at 2.6 Å"], "other_endings": [], "bonding": "shortest distance across 1.75 Å (Si–F, the film's atom first); contacts within 1.17 times their covalent radii and 0.7 Å of both atoms' shortest: Si–F 3.8 per nm² at 1.75–1.79 Å, Si–Ba 1.9 per nm² at 3.79 Å", "structure": {"cell_A": [[7.177, 0.0, 0.0], [0.0, 7.346, 0.0], [0.0, 0.0, 44.8]], "symbols": "F F F Ba Ti F F F F F F Ba Ti F F F F F F Ba Ti F F F F F F Ba Ti F F F F F F Ba Ti F F F F F F Ba Ti F F F F F F Ba Ti F F F F F F Ba Ti F F F F F F Ba Ti F F F Si W Si Si W Si Si W Si Si W Si Si W Si Si W Si Si W Si Si W Si Si W Si Si W Si Si W Si Si W Si Si W Si Si W Si Si W Si", "substrate_atoms": 72, "positions_from_the_learned_potential_A": [[4.72, 0.0, 6.58], [7.17, 1.25, 7.24], [0.01, 6.11, 7.24], [2.39, 0.0, 8.19], [6.0, 0.0, 7.91], [7.14, 3.68, 8.75], [4.88, 6.01, 8.73], [4.88, 1.34, 8.72], [2.31, 4.94, 9.28], [2.31, 2.41, 9.28], [7.06, 0.0, 9.5], [4.8, 3.68, 10.16], [1.18, 3.68, 10.1], [2.44, 0.0, 10.83], [0.13, 2.38, 10.94], [0.13, 4.97, 10.94], [4.7, 1.29, 11.55], [4.7, 6.06, 11.55], [2.38, 3.68, 11.56], [7.16, 0.0, 12.24], [3.59, 7.35, 12.32], [4.85, 3.67, 12.93], [2.46, 6.05, 13.05], [2.46, 1.29, 13.05], [7.11, 4.97, 13.68], [7.11, 2.38, 13.68], [4.72, 7.35, 13.8], [2.39, 3.67, 14.43], [5.98, 3.67, 14.43], [0.07, 7.35, 15.05], [4.85, 2.38, 15.17], [4.85, 4.97, 15.17], [2.33, 1.29, 15.8], [2.33, 6.05, 15.8], [7.11, 3.67, 15.92], [4.78, 7.35, 16.55], [1.2, 7.35, 16.55], [2.46, 3.67, 17.17], [0.07, 6.05, 17.29], [0.07, 1.29, 17.29], [4.72, 4.97, 17.92], [4.72, 2.38, 17.92], [2.33, 7.35, 18.04], [0.0, 3.67, 18.67], [3.59, 3.67, 18.67], [4.85, 7.35, 19.29], [2.46, 2.38, 19.41], [2.46, 4.97, 19.41], [7.11, 1.29, 20.04], [7.11, 6.05, 20.04], [4.72, 3.67, 20.16], [2.39, 7.33, 20.67], [5.98, 0.02, 20.75], [0.04, 3.54, 21.66], [4.89, 6.11, 21.66], [4.84, 1.32, 21.47], [2.32, 4.76, 22.05], [2.27, 2.18, 22.49], [7.14, 0.07, 22.27], [4.8, 3.67, 22.8], [1.27, 3.64, 23.09], [2.54, 6.88, 23.59], [0.12, 2.49, 24.08], [0.15, 5.0, 23.8], [4.86, 1.08, 24.03], [4.78, 5.82, 24.78], [2.52, 3.89, 24.42], [0.15, 0.01, 24.88], [3.7, 7.33, 24.92], [2.5, 6.3, 26.31], [2.59, 1.31, 25.48], [5.06, 0.43, 26.42], [6.62, 4.88, 38.22], [0.16, 7.08, 36.98], [6.62, 4.88, 35.72], [0.16, 7.08, 34.42], [6.62, 4.88, 33.15], [0.17, 7.08, 31.85], [6.64, 4.88, 30.54], [0.17, 7.08, 29.28], [6.64, 4.9, 27.97], [0.88, 1.94, 38.22], [1.6, 4.15, 36.98], [0.88, 1.94, 35.72], [1.6, 4.14, 34.42], [0.88, 1.94, 33.15], [1.59, 4.14, 31.85], [0.86, 1.94, 30.55], [1.6, 4.13, 29.28], [0.86, 1.95, 28.02], [3.75, 3.41, 38.22], [4.47, 5.61, 36.98], [3.75, 3.41, 35.72], [4.47, 5.61, 34.42], [3.75, 3.41, 33.15], [4.48, 5.6, 31.86], [3.75, 3.41, 30.56], [4.48, 5.6, 29.32], [3.76, 3.41, 28.05], [5.19, 0.47, 38.22], [5.91, 2.68, 36.98], [5.19, 0.47, 35.72], [5.9, 2.68, 34.42], [5.19, 0.47, 33.15], [5.91, 2.69, 31.86], [5.18, 0.47, 30.62], [5.9, 2.69, 29.3], [5.15, 0.47, 28.18], [2.32, 6.35, 38.22], [3.03, 1.21, 36.98], [2.32, 6.35, 35.72], [3.03, 1.21, 34.42], [2.32, 6.35, 33.15], [3.02, 1.21, 31.86], [2.33, 6.34, 30.6], [3.02, 1.22, 29.32], [2.36, 6.32, 28.11]], "relaxed_positions_A": [[4.72, 0.0, 6.58], [7.17, 1.25, 7.24], [0.01, 6.11, 7.24], [2.39, 0.0, 8.19], [6.0, 0.0, 7.91], [7.14, 3.68, 8.75], [4.88, 6.01, 8.73], [4.88, 1.34, 8.72], [2.31, 4.94, 9.28], [2.31, 2.41, 9.28], [7.06, 0.0, 9.5], [4.8, 3.68, 10.16], [1.18, 3.68, 10.1], [2.44, 0.0, 10.83], [0.13, 2.38, 10.94], [0.13, 4.97, 10.94], [4.7, 1.29, 11.55], [4.7, 6.06, 11.55], [2.38, 3.68, 11.56], [7.16, 0.0, 12.24], [3.59, 7.35, 12.32], [4.85, 3.67, 12.93], [2.46, 6.05, 13.05], [2.46, 1.29, 13.05], [7.11, 4.97, 13.68], [7.11, 2.38, 13.68], [4.72, 7.35, 13.8], [2.39, 3.67, 14.43], [5.98, 3.67, 14.43], [0.07, 7.35, 15.05], [4.85, 2.38, 15.17], [4.85, 4.97, 15.17], [2.33, 1.29, 15.8], [2.33, 6.05, 15.8], [7.11, 3.67, 15.92], [4.78, 7.35, 16.55], [1.2, 7.35, 16.55], [2.46, 3.67, 17.17], [0.07, 6.05, 17.29], [0.07, 1.29, 17.29], [4.72, 4.97, 17.92], [4.72, 2.38, 17.92], [2.33, 7.35, 18.04], [0.0, 3.67, 18.67], [3.59, 3.67, 18.67], [4.85, 7.35, 19.29], [2.46, 2.38, 19.41], [2.46, 4.97, 19.41], [7.11, 1.29, 20.04], [7.11, 6.05, 20.04], [4.72, 3.67, 20.16], [2.39, 7.32, 20.76], [5.98, 0.02, 20.77], [0.06, 3.56, 21.58], [4.88, 6.1, 21.65], [4.83, 1.33, 21.46], [2.35, 4.78, 22.01], [2.28, 2.2, 22.43], [7.15, 0.07, 22.27], [4.82, 3.67, 22.86], [1.27, 3.66, 23.04], [2.5, 6.9, 23.56], [0.11, 2.48, 23.97], [0.14, 5.01, 23.72], [4.85, 1.15, 24.04], [4.8, 5.87, 24.69], [2.5, 3.91, 24.38], [0.13, 0.02, 24.88], [3.68, 7.36, 24.92], [2.47, 6.3, 26.32], [2.54, 1.33, 25.45], [5.05, 0.46, 26.43], [6.61, 4.86, 38.25], [0.15, 7.07, 37.01], [6.61, 4.86, 35.75], [0.15, 7.07, 34.45], [6.61, 4.87, 33.18], [0.15, 7.07, 31.89], [6.61, 4.88, 30.56], [0.16, 7.07, 29.3], [6.59, 4.85, 28.0], [0.87, 1.93, 38.25], [1.59, 4.13, 37.01], [0.87, 1.93, 35.75], [1.58, 4.13, 34.45], [0.87, 1.93, 33.18], [1.58, 4.13, 31.89], [0.86, 1.92, 30.57], [1.58, 4.14, 29.31], [0.88, 1.97, 28.05], [3.74, 3.4, 38.25], [4.46, 5.6, 37.01], [3.74, 3.39, 35.75], [4.46, 5.6, 34.45], [3.74, 3.4, 33.18], [4.46, 5.6, 31.89], [3.73, 3.39, 30.59], [4.43, 5.59, 29.29], [3.73, 3.4, 28.11], [5.18, 0.46, 38.25], [5.89, 2.66, 37.01], [5.17, 0.46, 35.75], [5.89, 2.66, 34.45], [5.17, 0.46, 33.18], [5.89, 2.67, 31.89], [5.17, 0.47, 30.63], [5.9, 2.66, 29.33], [5.2, 0.43, 28.18], [2.31, 6.33, 38.25], [3.02, 1.19, 37.01], [2.3, 6.33, 35.75], [3.02, 1.19, 34.45], [2.3, 6.34, 33.18], [3.01, 1.19, 31.89], [2.31, 6.33, 30.61], [3.04, 1.19, 29.29], [2.28, 6.34, 28.1]], "largest_force_eV_per_A": 0.068}, "notes_on_the_results": {"warnings": ["BaTiF₆'s bare levels, and so the dipole, are those of its partly filled plane, and may be far from a real surface's. So may the line-up, where the crystals hardly bond.", "The Fermi level has reached r²SCAN's own conduction band, whose carriers hold it back, so the barriers are less sure. The edges are read just behind the relaxed atoms."]}, "run_times": ["structure search with the learned potential PET-MAD and D3 (117 atoms): 224 s on 16 vCPUs (AMD EPYC).", "r²SCAN+rVV10 potentials and edges of a bulk crystal in our DFT code (8 atoms): 5 s on 16 vCPUs (AMD EPYC).", "HSE06 band edges of a bulk crystal in our DFT code (8 atoms): 7 s on 16 vCPUs (AMD EPYC).", "r²SCAN+rVV10 relaxation of a slab in our DFT code, 3 runs (45 to 117 atoms): 37 to 184 s each on 16 vCPUs (AMD EPYC).", "r²SCAN+rVV10 single point of a slab in our DFT code, 3 runs (45 to 117 atoms): 24 to 388 s each on 16 vCPUs (AMD EPYC)."]}